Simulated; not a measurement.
{"material": "amorphous Si₅₆Ta₂₉Sc₁₅ oxide", "family": "silicate, aluminate and oxynitride glasses", "design": {"Al": 0, "Mg": 0, "Sr": 0, "La": 0, "Y": 0, "Sc": 15, "Ta": 29, "Ti": 0, "nitrogen": 0}, "nominal_atomic_percent": {"Si": 18.24, "Ta": 9.45, "Sc": 4.89, "O": 67.43}, "method": "One small cell of this glass, which a learned potential quenched from the melt. r²SCAN in the DFT code relaxed the atoms without spin, in a cell whose volume the potential had set, and HSE06 was run on the result. A gap lies between a cell's highest filled and lowest empty levels at Γ, so tail and defect states count. The formation energy is from the elements' crystals and O₂ and N₂ molecules, with no correction. The quench is many orders of magnitude faster than any real melt's, and the glass has no hydrogen or pores, so a deposited film may be denser or lighter. This composition may crystallise or unmix when it is really melted.", "check_against_measurements": "None of these values has been checked against measurements.", "atoms_in_the_cell": {"O": 56, "Sc": 4, "Si": 15, "Ta": 8}, "shows_crystalline_order": false, "formation_energy_ev_per_atom": -3.027, "r2scan_gap_ev": 4.159, "hse06_gap_ev": 5.296, "relaxation": {"converged": true, "steps": 7, "energy_change_ev": -0.2, "largest_force_left_ev_per_angstrom": 0.054}, "structure_from_the_learned_potential": {"cubic_cell_side_angstrom": 10.793, "positions_angstrom": {"O": [[7.806, 4.569, 8.928], [3.236, 4.849, 8.173], [0.893, 7.503, 4.413], [5.609, 1.029, 5.779], [9.899, 6.271, 6.124], [0.424, 10.268, 8.907], [9.341, 1.894, 10.186], [5.265, 5.771, 9.728], [5.474, 3.603, 8.179], [4.766, 9.915, 1.135], [7.618, 2.28, 7.592], [0.126, 4.957, 3.639], [4.965, 8.107, 8.577], [0.734, 10.107, 3.787], [3.025, 0.591, 5.383], [2.491, 6.42, 6.134], [6.13, 5.5, 3.985], [10.152, 8.788, 6.949], [2.397, 9.1, 1.954], [9.307, 1.128, 2.0], [6.946, 4.569, 6.312], [6.472, 1.79, 10.262], [6.063, 1.127, 2.097], [8.02, 7.425, 7.771], [5.67, 3.774, 1.987], [3.549, 1.546, 1.044], [7.941, 3.758, 3.391], [0.806, 8.082, 10.383], [10.479, 6.644, 8.507], [9.11, 7.118, 10.669], [6.684, 10.595, 8.137], [8.236, 1.346, 4.781], [10.069, 3.416, 1.609], [10.725, 2.26, 4.443], [0.497, 0.342, 6.371], [1.364, 6.628, 2.023], [9.092, 0.347, 7.703], [4.811, 10.301, 3.736], [6.575, 7.696, 10.65], [4.586, 9.43, 6.212], [2.1, 3.729, 1.595], [4.204, 3.522, 10.411], [2.135, 8.475, 8.085], [0.251, 5.421, 10.758], [9.918, 8.518, 2.056], [3.874, 7.671, 0.196], [7.0, 9.408, 2.397], [7.435, 5.589, 1.539], [8.238, 10.19, 10.463], [2.081, 1.676, 3.152], [1.61, 4.21, 5.992], [5.476, 6.866, 6.254], [0.877, 1.545, 0.738], [7.484, 9.65, 5.812], [2.672, 9.903, 10.285], [4.332, 4.576, 5.71]], "Sc": [[8.152, 8.689, 0.985], [6.495, 8.557, 7.171], [3.625, 7.916, 7.009], [7.532, 5.882, 10.379]], "Si": [[6.791, 4.728, 2.719], [1.536, 9.175, 9.383], [4.504, 10.737, 5.254], [5.136, 7.412, 10.012], [10.591, 6.843, 10.097], [10.096, 1.957, 0.797], [2.985, 4.89, 6.549], [2.152, 2.076, 1.613], [9.555, 7.324, 7.356], [4.502, 4.423, 9.139], [5.754, 5.419, 5.564], [10.466, 10.299, 7.468], [7.035, 3.801, 7.757], [3.422, 9.165, 0.723], [5.718, 10.346, 2.39]], "Ta": [[7.375, 0.61, 6.355], [5.259, 2.345, 0.828], [0.669, 5.816, 5.23], [0.801, 8.406, 2.735], [7.877, 0.795, 9.37], [1.275, 0.811, 4.673], [9.133, 2.32, 3.482], [0.692, 4.917, 1.75]]}}, "structure_relaxed_by_dft": {"cubic_cell_side_angstrom": 10.793, "positions_angstrom": {"O": [[7.811, 4.588, 8.964], [3.262, 4.901, 8.166], [0.93, 7.487, 4.434], [5.579, 1.012, 5.765], [9.906, 6.249, 6.098], [0.403, 10.244, 8.906], [9.319, 1.88, 10.196], [5.277, 5.789, 9.745], [5.49, 3.656, 8.16], [4.76, 9.922, 1.126], [7.602, 2.282, 7.614], [0.204, 4.959, 3.66], [4.959, 8.11, 8.578], [0.733, 10.11, 3.834], [3.01, 0.574, 5.371], [2.516, 6.396, 6.103], [6.147, 5.482, 3.993], [10.162, 8.781, 6.931], [2.387, 9.094, 1.952], [9.331, 1.114, 1.986], [6.999, 4.589, 6.33], [6.47, 1.805, 10.289], [6.043, 1.133, 2.102], [8.033, 7.423, 7.727], [5.761, 3.802, 1.933], [3.547, 1.569, 1.061], [7.979, 3.741, 3.399], [0.823, 8.06, 10.352], [10.496, 6.644, 8.474], [9.12, 7.149, 10.644], [6.655, 10.614, 8.141], [8.203, 1.262, 4.773], [10.081, 3.425, 1.607], [10.674, 2.257, 4.434], [0.465, 0.336, 6.371], [1.259, 6.642, 2.026], [9.056, 0.299, 7.727], [4.796, 10.279, 3.729], [6.573, 7.712, 10.671], [4.569, 9.407, 6.197], [2.11, 3.757, 1.582], [4.231, 3.54, 10.401], [2.143, 8.496, 8.068], [0.255, 5.418, 10.728], [9.957, 8.601, 2.047], [3.865, 7.689, 0.191], [6.997, 9.426, 2.4], [7.523, 5.649, 1.605], [8.15, 10.199, 10.487], [2.013, 1.649, 3.119], [1.64, 4.191, 6.016], [5.483, 6.837, 6.256], [0.883, 1.568, 0.691], [7.423, 9.659, 5.821], [2.649, 9.913, 10.281], [4.367, 4.532, 5.723]], "Sc": [[8.14, 8.692, 1.018], [6.494, 8.509, 7.163], [3.619, 7.902, 7.018], [7.545, 5.897, 10.406]], "Si": [[6.858, 4.74, 2.735], [1.532, 9.174, 9.368], [4.486, 10.708, 5.248], [5.131, 7.419, 10.018], [10.592, 6.839, 10.065], [10.101, 1.969, 0.787], [3.02, 4.875, 6.542], [2.134, 2.089, 1.598], [9.569, 7.318, 7.326], [4.514, 4.452, 9.133], [5.782, 5.392, 5.584], [10.442, 10.29, 7.474], [7.06, 3.815, 7.778], [3.412, 9.176, 0.711], [5.705, 10.353, 2.388]], "Ta": [[7.313, 0.593, 6.383], [5.259, 2.368, 0.833], [0.701, 5.801, 5.244], [0.81, 8.422, 2.765], [7.856, 0.798, 9.383], [1.261, 0.823, 4.7], [9.088, 2.239, 3.5], [0.663, 4.902, 1.721]]}}, "run_times": ["a learned potential's quench at 7 K/ps in LAMMPS, 4 melts to a run, 4 runs (396 to 402 atoms): 3,865 to 4,631 s each on 4 vCPUs (AMD EPYC).", "a learned potential's quench of 6 small cells in LAMMPS (83 atoms): 273 s on 4 vCPUs (AMD EPYC).", "r²SCAN relaxation, 6 runs (83 atoms): 52 to 81 s each on 16 vCPUs (AMD EPYC).", "r²SCAN single point, 6 runs (83 atoms): 6 to 9 s each on 16 vCPUs (AMD EPYC).", "HSE06 single point, 6 runs (83 atoms): 16 to 29 s each on 16 vCPUs (AMD EPYC)."]}